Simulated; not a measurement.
{"series": "The (100) films of PtAl (B20) with both faces ending in Al and Pt that, as cut, lies 0.92 Å above the next layer, of Al and Pt, with F on the upper face", "what_changes": "the thickness", "about": "These values are gathered from the members' own records, and the series may have further members that aren't given here. A pair of members is compared in the methods that have both. The methods disagree on it if two put it in opposite orders, each by more than any stated margin, and it's otherwise too close to tell if one is within that margin. Signs are counted likewise. A percentage is null where the mean size is within the margin. Agreement between methods doesn't show that they're right.", "quantities": [{"quantity": "the ballistic conductance per area along [010], in 1/(fΩ m²)", "methods_and_checks": ["Plane-wave DFT in VASP, for perfect, free-standing cuts through the crystal, relaxed in r²SCAN, and scaled to each other method's lattice. The cover has one atom in each repeat of the bare film, or 4.2 per nm². It's perfectly ordered, so it changes the bands but scatters nothing. Its atoms lie 4.9 Å apart, in rows that are 4.9 Å apart and run at 0° to [010] and 90° to [001]. PBEsol+SOC has spin–orbit coupling. Sizes are nominal. The ballistic conductance counts the open channels at 300 K, and isn't a resistivity. It hasn't been checked against measurements."], "members": [{"member": "0.73 nm, of Al6Pt6F", "r²SCAN": 0.366, "PBEsol": 0.366, "RPBE": 0.368, "PBEsol+SOC": 0.357}, {"member": "1.22 nm, of Al10Pt10F", "r²SCAN": 0.267, "PBEsol": 0.268, "RPBE": 0.265, "PBEsol+SOC": 0.258}], "agreement": {"margin": 0.006, "all methods": {"on_each_member's_sign": {"agree": 2, "disagree": 0}, "on_each_pair's_order": {"agree": 1, "disagree": 0}}, "PBEsol against r²SCAN": {"on_each_member's_sign": {"agree": 2, "disagree": 0}, "on_each_pair's_order": {"agree": 1, "disagree": 0}, "mean_difference": 0.0005, "mean_absolute_difference_as_percent_of_the_mean_size": 0.2, "mean_absolute_difference_in_changes_between_members_as_percent_of_their_mean_size": 1.0}, "RPBE against r²SCAN": {"on_each_member's_sign": {"agree": 2, "disagree": 0}, "on_each_pair's_order": {"agree": 1, "disagree": 0}, "mean_difference": 0.0, "mean_absolute_difference_as_percent_of_the_mean_size": 0.6, "mean_absolute_difference_in_changes_between_members_as_percent_of_their_mean_size": 4.0}, "PBEsol+SOC against r²SCAN": {"on_each_member's_sign": {"agree": 2, "disagree": 0}, "on_each_pair's_order": {"agree": 1, "disagree": 0}, "mean_difference": -0.009, "mean_absolute_difference_as_percent_of_the_mean_size": 2.8, "mean_absolute_difference_in_changes_between_members_as_percent_of_their_mean_size": 0.0}}}, {"quantity": "the ballistic conductance per area along [001], in 1/(fΩ m²)", "methods_and_checks": ["Plane-wave DFT in VASP, for perfect, free-standing cuts through the crystal, relaxed in r²SCAN, and scaled to each other method's lattice. The cover has one atom in each repeat of the bare film, or 4.2 per nm². It's perfectly ordered, so it changes the bands but scatters nothing. Its atoms lie 4.9 Å apart, in rows that are 4.9 Å apart and run at 0° to [010] and 90° to [001]. PBEsol+SOC has spin–orbit coupling. Sizes are nominal. The ballistic conductance counts the open channels at 300 K, and isn't a resistivity. It hasn't been checked against measurements."], "members": [{"member": "0.73 nm, of Al6Pt6F", "r²SCAN": 0.382, "PBEsol": 0.384, "RPBE": 0.386, "PBEsol+SOC": 0.352}, {"member": "1.22 nm, of Al10Pt10F", "r²SCAN": 0.268, "PBEsol": 0.27, "RPBE": 0.27, "PBEsol+SOC": 0.251}], "agreement": {"margin": 0.006, "all methods": {"on_each_member's_sign": {"agree": 2, "disagree": 0}, "on_each_pair's_order": {"agree": 1, "disagree": 0}}, "PBEsol against r²SCAN": {"on_each_member's_sign": {"agree": 2, "disagree": 0}, "on_each_pair's_order": {"agree": 1, "disagree": 0}, "mean_difference": 0.002, "mean_absolute_difference_as_percent_of_the_mean_size": 0.6, "mean_absolute_difference_in_changes_between_members_as_percent_of_their_mean_size": 0.0}, "RPBE against r²SCAN": {"on_each_member's_sign": {"agree": 2, "disagree": 0}, "on_each_pair's_order": {"agree": 1, "disagree": 0}, "mean_difference": 0.003, "mean_absolute_difference_as_percent_of_the_mean_size": 0.9, "mean_absolute_difference_in_changes_between_members_as_percent_of_their_mean_size": 1.8}, "PBEsol+SOC against r²SCAN": {"on_each_member's_sign": {"agree": 2, "disagree": 0}, "on_each_pair's_order": {"agree": 1, "disagree": 0}, "mean_difference": -0.0235, "mean_absolute_difference_as_percent_of_the_mean_size": 7.2, "mean_absolute_difference_in_changes_between_members_as_percent_of_their_mean_size": 11.4}}}, {"quantity": "the adsorption energy over half a molecule, in eV", "methods_and_checks": ["Plane-wave DFT in VASP, for perfect, free-standing cuts through the crystal, relaxed in r²SCAN, and scaled to each other method's lattice. The cover has one atom in each repeat of the bare film, or 4.2 per nm². It's perfectly ordered, so it changes the bands but scatters nothing. Its atoms lie 4.9 Å apart, in rows that are 4.9 Å apart and run at 0° to [010] and 90° to [001]. PBEsol+SOC has spin–orbit coupling. Sizes are nominal. The ballistic conductance counts the open channels at 300 K, and isn't a resistivity. It hasn't been checked against measurements."], "members": [{"member": "0.73 nm, of Al6Pt6F", "r²SCAN": -4.11, "PBEsol": -3.86, "RPBE": -3.76}, {"member": "1.22 nm, of Al10Pt10F", "r²SCAN": -4.11, "PBEsol": -3.87, "RPBE": -3.76}], "agreement": {"margin": 0.03, "all methods": {"on_each_member's_sign": {"agree": 2, "disagree": 0}, "on_each_pair's_order": {"agree": 0, "disagree": 0, "too_close_to_tell": 1}}, "PBEsol against r²SCAN": {"on_each_member's_sign": {"agree": 2, "disagree": 0}, "on_each_pair's_order": {"agree": 0, "disagree": 0, "too_close_to_tell": 1}, "mean_difference": 0.245, "mean_absolute_difference_as_percent_of_the_mean_size": 6.0, "mean_absolute_difference_in_changes_between_members_as_percent_of_their_mean_size": null}, "RPBE against r²SCAN": {"on_each_member's_sign": {"agree": 2, "disagree": 0}, "on_each_pair's_order": {"agree": 0, "disagree": 0, "too_close_to_tell": 1}, "mean_difference": 0.35, "mean_absolute_difference_as_percent_of_the_mean_size": 8.5, "mean_absolute_difference_in_changes_between_members_as_percent_of_their_mean_size": null}}}]}